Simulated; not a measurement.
{"series": "Core-level shifts of the host's atoms around a guest on a site of O next to F on a site of O in Hf₀.₅Zr₀.₅O₂ in hafnia's polar orthorhombic form, with Hf and Zr in alternate (001) planes", "what_changes": "the guest and the charge, and with them at times the shape or the kind of site", "about": "These values are gathered from the members' own records, and the series may have further members that aren't given here. A pair of members is compared in the methods that have both. The methods disagree on it if two put it in opposite orders, each by more than any stated margin, and it's otherwise too close to tell if one is within that margin. Signs are counted likewise. A percentage is null where the mean size is within the margin. Agreement between methods doesn't show that they're right.", "quantities": [{"quantity": "the Zr 3d shift of the defect's own Zr, or else of the one whose bonds it changes most, or if our count of bonds finds none, of the one within 5.5 Å that has the largest initial-state shift, against its own site in the perfect crystal (or, if it's on none, the mean of the sites), in eV", "methods_and_checks": ["Each is a ΔSCF shift in VASP, with a whole core hole, on r²SCAN's structure in a cell of 144 sites, and is positive for a higher binding energy. A small v is a vacancy. This method missed its lab check: r²SCAN's shifts of hosts' atoms were a mean 56% off those measured for the same bonds at surfaces, at interfaces and in films, mostly too large at charged defects and too small at neutral ones, and its shifts of guests were 89% off. That of Si–H in silicon had the wrong sign, and no metal's line was checked."], "members": [{"member": "C_O–F_O(+1)", "note": "The Zr is on or near a site of its own, 2.2 Å from the nearest part of the defect, and has 5 O at 2.06 to 2.14 Å, 1 C at 2.15 Å and 1 F at 2.46 Å. The site of O that holds C is of kind 4 of 4, which has 2 Zr at 2.04 to 2.16 Å and 1 Hf at 2.13 Å in the perfect crystal. The site of O that holds F is of kind 3 of 4, which has 2 Hf at 2.04 to 2.13 Å and 1 Zr at 2.17 Å in the perfect crystal.", "r²SCAN": -0.7, "HSE06": -0.77, "PBEsol": -0.61}, {"member": "F_O–F_O(-2)", "note": "The Zr is on or near a site of its own, 2.2 Å from the nearest part of the defect, and has 6 O at 2.20 to 2.88 Å and 2 F at 2.20 to 2.31 Å. The site of O that holds F is of kind 4 of 4, which has 2 Zr at 2.04 to 2.16 Å and 1 Hf at 2.13 Å in the perfect crystal. The site of O that holds F is of kind 4 of 4, which has 2 Zr at 2.03 to 2.16 Å and 1 Hf at 2.13 Å in the perfect crystal.", "r²SCAN": -2.64, "HSE06": -2.96, "PBEsol": -2.27}], "agreement": {"margin": 0.1, "all methods": {"on_each_member's_sign": {"agree": 2, "disagree": 0}, "on_each_pair's_order": {"agree": 1, "disagree": 0}}, "HSE06 against r²SCAN": {"on_each_member's_sign": {"agree": 2, "disagree": 0}, "on_each_pair's_order": {"agree": 1, "disagree": 0}, "mean_difference": -0.195, "mean_absolute_difference_as_percent_of_the_mean_size": 11.7, "mean_absolute_difference_in_changes_between_members_as_percent_of_their_mean_size": 12.9}, "PBEsol against r²SCAN": {"on_each_member's_sign": {"agree": 2, "disagree": 0}, "on_each_pair's_order": {"agree": 1, "disagree": 0}, "mean_difference": 0.23, "mean_absolute_difference_as_percent_of_the_mean_size": 13.8, "mean_absolute_difference_in_changes_between_members_as_percent_of_their_mean_size": 14.4}}}, {"quantity": "the Hf 4f shift of the defect's own Hf, or else of the one whose bonds it changes most, or if our count of bonds finds none, of the one within 5.5 Å that has the largest initial-state shift, against its own site in the perfect crystal (or, if it's on none, the mean of the sites), in eV", "methods_and_checks": ["Each is a ΔSCF shift in VASP, with a whole core hole, on r²SCAN's structure in a cell of 144 sites, and is positive for a higher binding energy. A small v is a vacancy. This method missed its lab check: r²SCAN's shifts of hosts' atoms were a mean 56% off those measured for the same bonds at surfaces, at interfaces and in films, mostly too large at charged defects and too small at neutral ones, and its shifts of guests were 89% off. That of Si–H in silicon had the wrong sign, and no metal's line was checked. In our tests on a few gas molecules, this PAW file for Hf, with its frozen core, made Hf 4f shifts from the HfO₂ molecule's line about 0.3 eV (19%) larger than all-electron ΔSCF's in PySCF."], "members": [{"member": "C_O–F_O(-1)", "note": "The Hf is on or near a site of its own, 2.1 Å from the nearest part of the defect, and has 5 O at 2.08 to 2.20 Å, 1 C at 2.15 Å and 1 F at 2.27 Å. The site of O that holds C is of kind 1 of 4, which has 2 Hf at 2.12 to 2.24 Å and 2 Zr at 2.15 to 2.26 Å in the perfect crystal. The site of O that holds F is of kind 4 of 4, which has 2 Zr at 2.03 to 2.16 Å and 1 Hf at 2.13 Å in the perfect crystal.", "r²SCAN": -0.83, "HSE06": -0.85, "PBEsol": -0.74}, {"member": "C_O–F_O(-3)", "note": "The Hf is on or near a site of its own, 2.1 Å from the nearest part of the defect, and has 5 O at 2.08 to 2.28 Å, 1 C at 2.11 Å and 1 F at 2.43 Å. The site of O that holds C is of kind 1 of 4, which has 2 Hf at 2.12 to 2.24 Å and 2 Zr at 2.15 to 2.26 Å in the perfect crystal. The site of O that holds F is of kind 3 of 4, which has 2 Hf at 2.04 to 2.13 Å and 1 Zr at 2.17 Å in the perfect crystal.", "r²SCAN": -1.18, "HSE06": -1.22, "PBEsol": -1.09}], "agreement": {"margin": 0.1, "all methods": {"on_each_member's_sign": {"agree": 2, "disagree": 0}, "on_each_pair's_order": {"agree": 1, "disagree": 0}}, "HSE06 against r²SCAN": {"on_each_member's_sign": {"agree": 2, "disagree": 0}, "on_each_pair's_order": {"agree": 1, "disagree": 0}, "mean_difference": -0.03, "mean_absolute_difference_as_percent_of_the_mean_size": 3.0, "mean_absolute_difference_in_changes_between_members_as_percent_of_their_mean_size": 5.7}, "PBEsol against r²SCAN": {"on_each_member's_sign": {"agree": 2, "disagree": 0}, "on_each_pair's_order": {"agree": 1, "disagree": 0}, "mean_difference": 0.09, "mean_absolute_difference_as_percent_of_the_mean_size": 9.0, "mean_absolute_difference_in_changes_between_members_as_percent_of_their_mean_size": 0.0}}}]}